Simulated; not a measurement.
{"series": "Sn clusters on bare MgO(100)", "what_changes": "the number of atoms", "about": "These values are gathered from the members' own records, and the series may have further members that aren't given here. A pair of members is compared in the methods that have both. The methods disagree on it if two put it in opposite orders, each by more than any stated margin, and it's otherwise too close to tell if one is within that margin. Signs are counted likewise. A percentage is null where the mean size is within the margin. Agreement between methods doesn't show that they're right.", "quantities": [{"quantity": "binding of the last atom, against a lone adatom, in eV", "methods_and_checks": ["Slab DFT in our DFT code, on the lowest flat and heaped clusters that a search with learned potentials and DFT found. Each semilocal method relaxed those, and any hybrid's or VASP's values are single points. A positive binding is a gain. One that breaks or much stretches a bond of the slab counts as reacted, and is used only where no other was found, or where most clusters react. A cluster is heaped if an atom sits on top of others, or stands over 1.2 Å above one and clearly further from the slab, so an upright one counts. Any other is called flat, and can be tilted, puckered or even three-dimensional. Either may be a saddle. This method missed our own marks against measurements. In r²SCAN+rVV10, dimers' binding on metals had a median error of 47% (0.09 eV; always guessing the measured median gives 34%), too strong in 6 of 14, with the right sign in 10 of 11 changes over 0.1 eV. Lone atoms' binding, nearly all on metals, had a median error of 26% (0.53 eV; always guessing the measured median gives 15%), too strong in 21 of 26, with the right sign in 48 of 62 changes over 0.1 eV. Whether the flat cluster of six is the lower gave the observed wetting in 50 of 59 pairs, and wrongly said 'wets' in 9 and 'does not wet' in 0, while guessing that metals alone are wetted gets 50. No nitride, silica or passivated face was among these. The search can miss a form's lowest cluster, and the slab, its mesh or a sheet's cell can be too small. A search of twice the effort from another seed, on 25 random pairs whose surface mostly stays intact, ended over 0.1 eV lower for 8 of 129 structures and as much higher for 1 (by at most 1.2 eV, or 11% of that one's binding against free atoms). It found 6 forms that the first hadn't, and missed 3. With a denser mesh (and a metal one layer thicker) or a wider sheet, the binding per atom of 12 clusters of four against free atoms moved by at most 0.09 eV (2%). Heaped less flat moved by at most 0.11 eV (10% of its mean size), but for one case whose new search missed the lowest heap, by 2.0 eV."], "members": [{"member": "2 atoms", "note": "Its own record lists doubts.", "r²SCAN+rVV10": 1.65, "PBEsol": 2.07, "rev-vdW-DF2": 1.9, "HSE06+D3(BJ)": 1.74}, {"member": "3 atoms", "note": "Its own record lists doubts.", "r²SCAN+rVV10": 1.19, "PBEsol": 1.46, "rev-vdW-DF2": 1.32}, {"member": "4 atoms", "note": "Its flat form's atoms differ in height by 0.8 Å, so that form isn't a level layer. Its own record lists doubts.", "r²SCAN+rVV10": 2.12, "PBEsol": 2.45, "rev-vdW-DF2": 2.31}, {"member": "5 atoms", "note": "Its flat form's atoms differ in height by 1.2 Å, so that form isn't a level layer. Its own record lists doubts.", "r²SCAN+rVV10": 1.32, "PBEsol": 1.64, "rev-vdW-DF2": 1.5}, {"member": "6 atoms", "note": "Its flat form's atoms differ in height by 1.0 Å, so that form isn't a level layer. Its own record lists doubts.", "r²SCAN+rVV10": 1.9, "PBEsol": 2.21, "rev-vdW-DF2": 2.08}], "agreement": {"margin": 0.05, "all methods": {"on_each_member's_sign": {"agree": 5, "disagree": 0}, "on_each_pair's_order": {"agree": 10, "disagree": 0}}, "PBEsol against r²SCAN+rVV10": {"on_each_member's_sign": {"agree": 5, "disagree": 0}, "on_each_pair's_order": {"agree": 10, "disagree": 0}, "mean_difference": 0.33, "mean_absolute_difference_as_percent_of_the_mean_size": 20.2, "mean_absolute_difference_in_changes_between_members_as_percent_of_their_mean_size": 13.1}, "rev-vdW-DF2 against r²SCAN+rVV10": {"on_each_member's_sign": {"agree": 5, "disagree": 0}, "on_each_pair's_order": {"agree": 10, "disagree": 0}, "mean_difference": 0.186, "mean_absolute_difference_as_percent_of_the_mean_size": 11.4, "mean_absolute_difference_in_changes_between_members_as_percent_of_their_mean_size": 10.2}}}, {"quantity": "heaped less flat, for the whole cluster (positive if flat is lower), in eV", "methods_and_checks": ["Slab DFT in our DFT code, on the lowest flat and heaped clusters that a search with learned potentials and DFT found. Each semilocal method relaxed those, and any hybrid's or VASP's values are single points. A positive binding is a gain. One that breaks or much stretches a bond of the slab counts as reacted, and is used only where no other was found, or where most clusters react. A cluster is heaped if an atom sits on top of others, or stands over 1.2 Å above one and clearly further from the slab, so an upright one counts. Any other is called flat, and can be tilted, puckered or even three-dimensional. Either may be a saddle. This method missed our own marks against measurements. In r²SCAN+rVV10, dimers' binding on metals had a median error of 47% (0.09 eV; always guessing the measured median gives 34%), too strong in 6 of 14, with the right sign in 10 of 11 changes over 0.1 eV. Lone atoms' binding, nearly all on metals, had a median error of 26% (0.53 eV; always guessing the measured median gives 15%), too strong in 21 of 26, with the right sign in 48 of 62 changes over 0.1 eV. Whether the flat cluster of six is the lower gave the observed wetting in 50 of 59 pairs, and wrongly said 'wets' in 9 and 'does not wet' in 0, while guessing that metals alone are wetted gets 50. No nitride, silica or passivated face was among these. The search can miss a form's lowest cluster, and the slab, its mesh or a sheet's cell can be too small. A search of twice the effort from another seed, on 25 random pairs whose surface mostly stays intact, ended over 0.1 eV lower for 8 of 129 structures and as much higher for 1 (by at most 1.2 eV, or 11% of that one's binding against free atoms). It found 6 forms that the first hadn't, and missed 3. With a denser mesh (and a metal one layer thicker) or a wider sheet, the binding per atom of 12 clusters of four against free atoms moved by at most 0.09 eV (2%). Heaped less flat moved by at most 0.11 eV (10% of its mean size), but for one case whose new search missed the lowest heap, by 2.0 eV."], "members": [{"member": "4 atoms", "note": "Its flat form's atoms differ in height by 0.8 Å, so that form isn't a level layer. Its own record lists doubts.", "r²SCAN+rVV10": 1.55, "PBEsol": 1.62, "rev-vdW-DF2": 1.55, "HSE06+D3(BJ)": 1.62}, {"member": "5 atoms", "note": "Its flat form's atoms differ in height by 1.2 Å, so that form isn't a level layer. Its own record lists doubts.", "r²SCAN+rVV10": -0.18, "PBEsol": -0.26, "rev-vdW-DF2": -0.24}, {"member": "6 atoms", "note": "Its flat form's atoms differ in height by 1.0 Å, so that form isn't a level layer. Its own record lists doubts.", "r²SCAN+rVV10": -0.86, "PBEsol": -0.95, "rev-vdW-DF2": -0.92, "HSE06+D3(BJ)": -0.61}], "agreement": {"margin": 0.05, "all methods": {"on_each_member's_sign": {"agree": 3, "disagree": 0}, "on_each_pair's_order": {"agree": 3, "disagree": 0}}, "PBEsol against r²SCAN+rVV10": {"on_each_member's_sign": {"agree": 3, "disagree": 0}, "on_each_pair's_order": {"agree": 3, "disagree": 0}, "mean_difference": -0.0333, "mean_absolute_difference_as_percent_of_the_mean_size": 9.3, "mean_absolute_difference_in_changes_between_members_as_percent_of_their_mean_size": 6.6}, "rev-vdW-DF2 against r²SCAN+rVV10": {"on_each_member's_sign": {"agree": 3, "disagree": 0}, "on_each_pair's_order": {"agree": 3, "disagree": 0}, "mean_difference": -0.04, "mean_absolute_difference_as_percent_of_the_mean_size": 4.6, "mean_absolute_difference_in_changes_between_members_as_percent_of_their_mean_size": 2.5}, "HSE06+D3(BJ) against r²SCAN+rVV10": {"on_each_member's_sign": {"agree": 2, "disagree": 0}, "on_each_pair's_order": {"agree": 1, "disagree": 0}, "mean_difference": 0.16, "mean_absolute_difference_as_percent_of_the_mean_size": 13.3, "mean_absolute_difference_in_changes_between_members_as_percent_of_their_mean_size": 7.5}}}]}